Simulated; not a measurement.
{"series": "Selective deposition: WF₆ [tungsten hexafluoride] on a layer of each inhibitor on amorphous SiO₂ with 4.1 OH per nm²", "what_changes": "the inhibitor", "about": "These values are gathered from the members' own records, and the series may have further members that aren't given here. A pair of members is compared in the methods that have both. The methods disagree on it if two put it in opposite orders, each by more than any stated margin, and it's otherwise too close to tell if one is within that margin. Signs are counted likewise. A percentage is null where the mean size is within the margin. Agreement between methods doesn't show that they're right.", "quantities": [{"quantity": "the whole precursor's adsorption energy on the full layer, in eV", "methods_and_checks": ["Plane-wave PAW DFT on slabs in the DFT code. Learned potentials proposed the structures, r²SCAN+rVV10 converged them, and any other method is a single point on those. Energies have no zero-point terms. Each member has the fastest of its searched reactions, by transition-state theory at 250 °C and 10 Pa, so the sort can change along the series. A product can fall back until its by-product leaves, or until a further step uses it up, which is assumed to take a second. An H atom that splits off an arriving molecule on a metal is assumed not to return. The layer is one packing in a small periodic cell, on an ideal slab, and a missing molecule repeats in every cell. A real layer has a range of gaps, and boundaries and dirt, and can spread aside to make room. A co-reactant can also change it, as by hydrolysing a silane's remaining ligands. So these numbers don't say whether a real film grows. No barrier in a layer has been checked against a measurement. Forty cases on layers were searched again, from another seed and with twice the effort. In r²SCAN+rVV10, 76 bound states moved by 0.06 eV on average (5% of the binding), and three were lower by 0.2 to 0.9 eV. 126 reactions' tops moved by 0.15 eV (13% of their mean distance from the gas's level): 12 were lower by 0.2 to 1.3 eV, and 14 higher by 0.2 to 1.0. So the fastest rate at 250 °C moved over a hundredfold on 17 of 75 faces. Both searches share their potentials and their rules for sites, and can miss the same path. These are calculated steps on ideal slabs, and no forecast of whether or where a film grows, even where the methods agree. A rule that we built on such steps called 22 of 50 published cases of selective deposition rightly (44%), where always saying “no selectivity” gets 25."], "members": [{"member": "AcOH [acetic acid]", "r²SCAN+rVV10": -0.45, "rev-vdW-DF2": -0.32, "optB88-vdW": -0.51, "HSE06-D3(BJ)": -0.46, "ωB97M-V": -0.43}, {"member": "SiMe₂(NMe₂)₂ [bis(dimethylamino)dimethylsilane]", "r²SCAN+rVV10": -0.44, "rev-vdW-DF2": -0.36, "optB88-vdW": -0.57, "HSE06-D3(BJ)": -0.46}, {"member": "SiMe₃(NMe₂) [(dimethylamino)trimethylsilane]", "r²SCAN+rVV10": -0.34, "rev-vdW-DF2": -0.26, "optB88-vdW": -0.43, "HSE06-D3(BJ)": -0.39, "ωB97M-V": -0.34}], "agreement": {"margin": 0.1, "all methods": {"on_each_member's_sign": {"agree": 3, "disagree": 0}, "on_each_pair's_order": {"agree": 0, "disagree": 0, "too_close_to_tell": 3}}, "rev-vdW-DF2 against r²SCAN+rVV10": {"on_each_member's_sign": {"agree": 3, "disagree": 0}, "on_each_pair's_order": {"agree": 0, "disagree": 0, "too_close_to_tell": 3}, "mean_difference": 0.0967, "mean_absolute_difference_as_percent_of_the_mean_size": 23.6, "mean_absolute_difference_in_changes_between_members_as_percent_of_their_mean_size": null}, "optB88-vdW against r²SCAN+rVV10": {"on_each_member's_sign": {"agree": 3, "disagree": 0}, "on_each_pair's_order": {"agree": 0, "disagree": 0, "too_close_to_tell": 3}, "mean_difference": -0.0933, "mean_absolute_difference_as_percent_of_the_mean_size": 22.8, "mean_absolute_difference_in_changes_between_members_as_percent_of_their_mean_size": null}, "HSE06-D3(BJ) against r²SCAN+rVV10": {"on_each_member's_sign": {"agree": 3, "disagree": 0}, "on_each_pair's_order": {"agree": 0, "disagree": 0, "too_close_to_tell": 3}, "mean_difference": -0.0267, "mean_absolute_difference_as_percent_of_the_mean_size": 6.5, "mean_absolute_difference_in_changes_between_members_as_percent_of_their_mean_size": null}, "ωB97M-V against r²SCAN+rVV10": {"on_each_member's_sign": {"agree": 2, "disagree": 0}, "on_each_pair's_order": {"agree": 0, "disagree": 0, "too_close_to_tell": 1}, "mean_difference": 0.01, "mean_absolute_difference_as_percent_of_the_mean_size": 2.5, "mean_absolute_difference_in_changes_between_members_as_percent_of_their_mean_size": 18.2}}}, {"quantity": "the energy of the fastest reaction's top on the full layer, from the reactants, in eV", "methods_and_checks": ["Plane-wave PAW DFT on slabs in the DFT code. Learned potentials proposed the structures, r²SCAN+rVV10 converged them, and any other method is a single point on those. Energies have no zero-point terms. Each member has the fastest of its searched reactions, by transition-state theory at 250 °C and 10 Pa, so the sort can change along the series. A product can fall back until its by-product leaves, or until a further step uses it up, which is assumed to take a second. An H atom that splits off an arriving molecule on a metal is assumed not to return. The layer is one packing in a small periodic cell, on an ideal slab, and a missing molecule repeats in every cell. A real layer has a range of gaps, and boundaries and dirt, and can spread aside to make room. A co-reactant can also change it, as by hydrolysing a silane's remaining ligands. So these numbers don't say whether a real film grows. No barrier in a layer has been checked against a measurement. Forty cases on layers were searched again, from another seed and with twice the effort. In r²SCAN+rVV10, 76 bound states moved by 0.06 eV on average (5% of the binding), and three were lower by 0.2 to 0.9 eV. 126 reactions' tops moved by 0.15 eV (13% of their mean distance from the gas's level): 12 were lower by 0.2 to 1.3 eV, and 14 higher by 0.2 to 1.0. So the fastest rate at 250 °C moved over a hundredfold on 17 of 75 faces. Both searches share their potentials and their rules for sites, and can miss the same path. These are calculated steps on ideal slabs, and no forecast of whether or where a film grows, even where the methods agree. A rule that we built on such steps called 22 of 50 published cases of selective deposition rightly (44%), where always saying “no selectivity” gets 25."], "members": [{"member": "AcOH [acetic acid]", "note": "[C₂H₃O₂]* + WF₆ → F* + [C₂H₃O₂]WF₅, where the inhibitor's group is in square brackets.", "r²SCAN+rVV10": 0.84, "rev-vdW-DF2": 1.16, "optB88-vdW": 0.93, "HSE06-D3(BJ)": 1.16, "ωB97M-V": 0.9}, {"member": "SiMe₂(NMe₂)₂ [bis(dimethylamino)dimethylsilane]", "note": "O–H* + WF₆ → O–WF₅* + HF.", "r²SCAN+rVV10": 0.6, "rev-vdW-DF2": 1.02, "optB88-vdW": 0.79, "HSE06-D3(BJ)": 0.91}, {"member": "SiMe₃(NMe₂) [(dimethylamino)trimethylsilane]", "note": "O–[C₃H₉Si]* + WF₆ → O–WF₅* + [C₃H₉Si]F, where the inhibitor's group is in square brackets.", "r²SCAN+rVV10": 1.18, "rev-vdW-DF2": 1.48, "optB88-vdW": 1.21, "HSE06-D3(BJ)": 1.43, "ωB97M-V": 1.14}], "agreement": {"margin": 0.1, "all methods": {"on_each_member's_sign": {"agree": 3, "disagree": 0}, "on_each_pair's_order": {"agree": 3, "disagree": 0}}, "rev-vdW-DF2 against r²SCAN+rVV10": {"on_each_member's_sign": {"agree": 3, "disagree": 0}, "on_each_pair's_order": {"agree": 3, "disagree": 0}, "mean_difference": 0.347, "mean_absolute_difference_as_percent_of_the_mean_size": 39.7, "mean_absolute_difference_in_changes_between_members_as_percent_of_their_mean_size": 20.7}, "optB88-vdW against r²SCAN+rVV10": {"on_each_member's_sign": {"agree": 3, "disagree": 0}, "on_each_pair's_order": {"agree": 3, "disagree": 0}, "mean_difference": 0.103, "mean_absolute_difference_as_percent_of_the_mean_size": 11.8, "mean_absolute_difference_in_changes_between_members_as_percent_of_their_mean_size": 27.6}, "HSE06-D3(BJ) against r²SCAN+rVV10": {"on_each_member's_sign": {"agree": 3, "disagree": 0}, "on_each_pair's_order": {"agree": 3, "disagree": 0}, "mean_difference": 0.293, "mean_absolute_difference_as_percent_of_the_mean_size": 33.6, "mean_absolute_difference_in_changes_between_members_as_percent_of_their_mean_size": 12.1}, "ωB97M-V against r²SCAN+rVV10": {"on_each_member's_sign": {"agree": 2, "disagree": 0}, "on_each_pair's_order": {"agree": 1, "disagree": 0}, "mean_difference": 0.01, "mean_absolute_difference_as_percent_of_the_mean_size": 5.0, "mean_absolute_difference_in_changes_between_members_as_percent_of_their_mean_size": 29.4}}}, {"quantity": "the whole precursor's adsorption energy on the layer with one molecule missing, in eV", "methods_and_checks": ["Plane-wave PAW DFT on slabs in the DFT code. Learned potentials proposed the structures, r²SCAN+rVV10 converged them, and any other method is a single point on those. Energies have no zero-point terms. Each member has the fastest of its searched reactions, by transition-state theory at 250 °C and 10 Pa, so the sort can change along the series. A product can fall back until its by-product leaves, or until a further step uses it up, which is assumed to take a second. An H atom that splits off an arriving molecule on a metal is assumed not to return. The layer is one packing in a small periodic cell, on an ideal slab, and a missing molecule repeats in every cell. A real layer has a range of gaps, and boundaries and dirt, and can spread aside to make room. A co-reactant can also change it, as by hydrolysing a silane's remaining ligands. So these numbers don't say whether a real film grows. No barrier in a layer has been checked against a measurement. Forty cases on layers were searched again, from another seed and with twice the effort. In r²SCAN+rVV10, 76 bound states moved by 0.06 eV on average (5% of the binding), and three were lower by 0.2 to 0.9 eV. 126 reactions' tops moved by 0.15 eV (13% of their mean distance from the gas's level): 12 were lower by 0.2 to 1.3 eV, and 14 higher by 0.2 to 1.0. So the fastest rate at 250 °C moved over a hundredfold on 17 of 75 faces. Both searches share their potentials and their rules for sites, and can miss the same path. These are calculated steps on ideal slabs, and no forecast of whether or where a film grows, even where the methods agree. A rule that we built on such steps called 22 of 50 published cases of selective deposition rightly (44%), where always saying “no selectivity” gets 25."], "members": [{"member": "AcOH [acetic acid]", "r²SCAN+rVV10": -0.4, "rev-vdW-DF2": -0.25, "optB88-vdW": -0.52, "HSE06-D3(BJ)": -0.42, "ωB97M-V": -0.38}, {"member": "SiMe₂(NMe₂)₂ [bis(dimethylamino)dimethylsilane]", "r²SCAN+rVV10": -0.45, "rev-vdW-DF2": -0.32, "optB88-vdW": -0.58, "HSE06-D3(BJ)": -0.53}, {"member": "SiMe₃(NMe₂) [(dimethylamino)trimethylsilane]", "r²SCAN+rVV10": -0.41, "rev-vdW-DF2": -0.31, "optB88-vdW": -0.51, "HSE06-D3(BJ)": -0.47, "ωB97M-V": -0.39}], "agreement": {"margin": 0.1, "all methods": {"on_each_member's_sign": {"agree": 3, "disagree": 0}, "on_each_pair's_order": {"agree": 0, "disagree": 0, "too_close_to_tell": 3}}, "rev-vdW-DF2 against r²SCAN+rVV10": {"on_each_member's_sign": {"agree": 3, "disagree": 0}, "on_each_pair's_order": {"agree": 0, "disagree": 0, "too_close_to_tell": 3}, "mean_difference": 0.127, "mean_absolute_difference_as_percent_of_the_mean_size": 30.2, "mean_absolute_difference_in_changes_between_members_as_percent_of_their_mean_size": null}, "optB88-vdW against r²SCAN+rVV10": {"on_each_member's_sign": {"agree": 3, "disagree": 0}, "on_each_pair's_order": {"agree": 0, "disagree": 0, "too_close_to_tell": 3}, "mean_difference": -0.117, "mean_absolute_difference_as_percent_of_the_mean_size": 27.8, "mean_absolute_difference_in_changes_between_members_as_percent_of_their_mean_size": null}, "HSE06-D3(BJ) against r²SCAN+rVV10": {"on_each_member's_sign": {"agree": 3, "disagree": 0}, "on_each_pair's_order": {"agree": 0, "disagree": 0, "too_close_to_tell": 3}, "mean_difference": -0.0533, "mean_absolute_difference_as_percent_of_the_mean_size": 12.7, "mean_absolute_difference_in_changes_between_members_as_percent_of_their_mean_size": null}, "ωB97M-V against r²SCAN+rVV10": {"on_each_member's_sign": {"agree": 2, "disagree": 0}, "on_each_pair's_order": {"agree": 0, "disagree": 0, "too_close_to_tell": 1}, "mean_difference": 0.02, "mean_absolute_difference_as_percent_of_the_mean_size": 4.9, "mean_absolute_difference_in_changes_between_members_as_percent_of_their_mean_size": null}}}, {"quantity": "the energy of the fastest reaction's top on the layer with one molecule missing, from the reactants, in eV", "methods_and_checks": ["Plane-wave PAW DFT on slabs in the DFT code. Learned potentials proposed the structures, r²SCAN+rVV10 converged them, and any other method is a single point on those. Energies have no zero-point terms. Each member has the fastest of its searched reactions, by transition-state theory at 250 °C and 10 Pa, so the sort can change along the series. A product can fall back until its by-product leaves, or until a further step uses it up, which is assumed to take a second. An H atom that splits off an arriving molecule on a metal is assumed not to return. The layer is one packing in a small periodic cell, on an ideal slab, and a missing molecule repeats in every cell. A real layer has a range of gaps, and boundaries and dirt, and can spread aside to make room. A co-reactant can also change it, as by hydrolysing a silane's remaining ligands. So these numbers don't say whether a real film grows. No barrier in a layer has been checked against a measurement. Forty cases on layers were searched again, from another seed and with twice the effort. In r²SCAN+rVV10, 76 bound states moved by 0.06 eV on average (5% of the binding), and three were lower by 0.2 to 0.9 eV. 126 reactions' tops moved by 0.15 eV (13% of their mean distance from the gas's level): 12 were lower by 0.2 to 1.3 eV, and 14 higher by 0.2 to 1.0. So the fastest rate at 250 °C moved over a hundredfold on 17 of 75 faces. Both searches share their potentials and their rules for sites, and can miss the same path. These are calculated steps on ideal slabs, and no forecast of whether or where a film grows, even where the methods agree. A rule that we built on such steps called 22 of 50 published cases of selective deposition rightly (44%), where always saying “no selectivity” gets 25."], "members": [{"member": "AcOH [acetic acid]", "note": "O–H* + WF₆ → O–WF₅* + HF.", "r²SCAN+rVV10": 0.39, "rev-vdW-DF2": 0.62, "optB88-vdW": 0.44, "HSE06-D3(BJ)": 0.54, "ωB97M-V": 0.51}, {"member": "SiMe₂(NMe₂)₂ [bis(dimethylamino)dimethylsilane]", "note": "O–H* + WF₆ → O–WF₅* + HF.", "r²SCAN+rVV10": 0.41, "rev-vdW-DF2": 0.79, "optB88-vdW": 0.58, "HSE06-D3(BJ)": 0.6}, {"member": "SiMe₃(NMe₂) [(dimethylamino)trimethylsilane]", "note": "O–H* + WF₆ → O–WF₅* + HF.", "r²SCAN+rVV10": 0.56, "rev-vdW-DF2": 0.8, "optB88-vdW": 0.64, "HSE06-D3(BJ)": 0.7, "ωB97M-V": 0.67}], "agreement": {"margin": 0.1, "all methods": {"on_each_member's_sign": {"agree": 3, "disagree": 0}, "on_each_pair's_order": {"agree": 1, "disagree": 0, "too_close_to_tell": 2}}, "rev-vdW-DF2 against r²SCAN+rVV10": {"on_each_member's_sign": {"agree": 3, "disagree": 0}, "on_each_pair's_order": {"agree": 1, "disagree": 0, "too_close_to_tell": 2}, "mean_difference": 0.283, "mean_absolute_difference_as_percent_of_the_mean_size": 62.5, "mean_absolute_difference_in_changes_between_members_as_percent_of_their_mean_size": 88.2}, "optB88-vdW against r²SCAN+rVV10": {"on_each_member's_sign": {"agree": 3, "disagree": 0}, "on_each_pair's_order": {"agree": 1, "disagree": 0, "too_close_to_tell": 2}, "mean_difference": 0.1, "mean_absolute_difference_as_percent_of_the_mean_size": 22.1, "mean_absolute_difference_in_changes_between_members_as_percent_of_their_mean_size": 70.6}, "HSE06-D3(BJ) against r²SCAN+rVV10": {"on_each_member's_sign": {"agree": 3, "disagree": 0}, "on_each_pair's_order": {"agree": 1, "disagree": 0, "too_close_to_tell": 2}, "mean_difference": 0.16, "mean_absolute_difference_as_percent_of_the_mean_size": 35.3, "mean_absolute_difference_in_changes_between_members_as_percent_of_their_mean_size": 29.4}, "ωB97M-V against r²SCAN+rVV10": {"on_each_member's_sign": {"agree": 2, "disagree": 0}, "on_each_pair's_order": {"agree": 1, "disagree": 0}, "mean_difference": 0.115, "mean_absolute_difference_as_percent_of_the_mean_size": 24.2, "mean_absolute_difference_in_changes_between_members_as_percent_of_their_mean_size": 5.9}}}]}